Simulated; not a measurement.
{"series": "Zn clusters on Al(111)", "what_changes": "the number of atoms", "about": "These values are gathered from the members' own records, and the series may have further members that aren't given here. A pair of members is compared in the methods that have both. The methods disagree on it if two put it in opposite orders, each by more than any stated margin, and it's otherwise too close to tell if one is within that margin. Signs are counted likewise. A percentage is null where the mean size is within the margin. Agreement between methods doesn't show that they're right.", "quantities": [{"quantity": "heaped less flat, for the whole cluster (positive if flat is lower), in eV", "methods_and_checks": ["Slab DFT in our DFT code, on the lowest flat and heaped clusters that a search with learned potentials and DFT found. Each semilocal method relaxed those, and any hybrid's or VASP's values are single points. A positive binding is a gain. One that breaks or much stretches a bond of the slab counts as reacted, and is used only where no other was found, or where most clusters react. A cluster is heaped if an atom sits on top of others, or stands over 1.2 Å above one and clearly further from the slab, so an upright one counts. Any other is called flat, and can be tilted, puckered or even three-dimensional. Either may be a saddle. This method missed our own marks against measurements. In r²SCAN+rVV10, dimers' binding on metals had a median error of 47% (0.09 eV; always guessing the measured median gives 34%), too strong in 6 of 14, with the right sign in 10 of 11 changes over 0.1 eV. Lone atoms' binding, nearly all on metals, had a median error of 26% (0.53 eV; always guessing the measured median gives 15%), too strong in 21 of 26, with the right sign in 48 of 62 changes over 0.1 eV. Whether the flat cluster of six is the lower gave the observed wetting in 50 of 59 pairs, and wrongly said 'wets' in 9 and 'does not wet' in 0, while guessing that metals alone are wetted gets 50. No nitride, silica or passivated face was among these. The search can miss a form's lowest cluster, and the slab, its mesh or a sheet's cell can be too small. A search of twice the effort from another seed, on 25 random pairs whose surface mostly stays intact, ended over 0.1 eV lower for 8 of 129 structures and as much higher for 1 (by at most 1.2 eV, or 11% of that one's binding against free atoms). It found 6 forms that the first hadn't, and missed 3. With a denser mesh (and a metal one layer thicker) or a wider sheet, the binding per atom of 12 clusters of four against free atoms moved by at most 0.09 eV (2%). Heaped less flat moved by at most 0.11 eV (10% of its mean size), but for one case whose new search missed the lowest heap, by 2.0 eV."], "members": [{"member": "2 atoms", "r²SCAN+rVV10": 0.74, "RPBE": 0.36, "PBEsol": 0.75}, {"member": "5 atoms", "note": "Its own record lists doubts.", "r²SCAN+rVV10": 0.4, "RPBE": 0.23, "PBEsol": 0.4}, {"member": "6 atoms", "note": "Its own record lists doubts.", "r²SCAN+rVV10": 0.18, "RPBE": 0.14, "PBEsol": 0.18}], "agreement": {"margin": 0.05, "all methods": {"on_each_member's_sign": {"agree": 3, "disagree": 0}, "on_each_pair's_order": {"agree": 3, "disagree": 0}}, "RPBE against r²SCAN+rVV10": {"on_each_member's_sign": {"agree": 3, "disagree": 0}, "on_each_pair's_order": {"agree": 3, "disagree": 0}, "mean_difference": -0.197, "mean_absolute_difference_as_percent_of_the_mean_size": 44.7, "mean_absolute_difference_in_changes_between_members_as_percent_of_their_mean_size": 60.7}, "PBEsol against r²SCAN+rVV10": {"on_each_member's_sign": {"agree": 3, "disagree": 0}, "on_each_pair's_order": {"agree": 3, "disagree": 0}, "mean_difference": 0.00333, "mean_absolute_difference_as_percent_of_the_mean_size": 0.8, "mean_absolute_difference_in_changes_between_members_as_percent_of_their_mean_size": 1.8}}}, {"quantity": "binding of the last atom, against a lone adatom, in eV", "methods_and_checks": ["Slab DFT in our DFT code, on the lowest flat and heaped clusters that a search with learned potentials and DFT found. Each semilocal method relaxed those, and any hybrid's or VASP's values are single points. A positive binding is a gain. One that breaks or much stretches a bond of the slab counts as reacted, and is used only where no other was found, or where most clusters react. A cluster is heaped if an atom sits on top of others, or stands over 1.2 Å above one and clearly further from the slab, so an upright one counts. Any other is called flat, and can be tilted, puckered or even three-dimensional. Either may be a saddle. This method missed our own marks against measurements. In r²SCAN+rVV10, dimers' binding on metals had a median error of 47% (0.09 eV; always guessing the measured median gives 34%), too strong in 6 of 14, with the right sign in 10 of 11 changes over 0.1 eV. Lone atoms' binding, nearly all on metals, had a median error of 26% (0.53 eV; always guessing the measured median gives 15%), too strong in 21 of 26, with the right sign in 48 of 62 changes over 0.1 eV. Whether the flat cluster of six is the lower gave the observed wetting in 50 of 59 pairs, and wrongly said 'wets' in 9 and 'does not wet' in 0, while guessing that metals alone are wetted gets 50. No nitride, silica or passivated face was among these. The search can miss a form's lowest cluster, and the slab, its mesh or a sheet's cell can be too small. A search of twice the effort from another seed, on 25 random pairs whose surface mostly stays intact, ended over 0.1 eV lower for 8 of 129 structures and as much higher for 1 (by at most 1.2 eV, or 11% of that one's binding against free atoms). It found 6 forms that the first hadn't, and missed 3. With a denser mesh (and a metal one layer thicker) or a wider sheet, the binding per atom of 12 clusters of four against free atoms moved by at most 0.09 eV (2%). Heaped less flat moved by at most 0.11 eV (10% of its mean size), but for one case whose new search missed the lowest heap, by 2.0 eV."], "members": [{"member": "2 atoms", "r²SCAN+rVV10": 0.34, "RPBE": 0.17, "PBEsol": 0.31}, {"member": "3 atoms", "r²SCAN+rVV10": 0.54, "RPBE": 0.3, "PBEsol": 0.48}, {"member": "4 atoms", "r²SCAN+rVV10": 0.55, "RPBE": 0.29, "PBEsol": 0.52}, {"member": "5 atoms", "note": "Its own record lists doubts.", "r²SCAN+rVV10": 0.54, "RPBE": 0.28, "PBEsol": 0.49}, {"member": "6 atoms", "note": "Its own record lists doubts.", "r²SCAN+rVV10": 0.57, "RPBE": 0.29, "PBEsol": 0.49}], "agreement": {"margin": 0.05, "all methods": {"on_each_member's_sign": {"agree": 5, "disagree": 0}, "on_each_pair's_order": {"agree": 4, "disagree": 0, "too_close_to_tell": 6}}, "RPBE against r²SCAN+rVV10": {"on_each_member's_sign": {"agree": 5, "disagree": 0}, "on_each_pair's_order": {"agree": 4, "disagree": 0, "too_close_to_tell": 6}, "mean_difference": -0.242, "mean_absolute_difference_as_percent_of_the_mean_size": 47.6, "mean_absolute_difference_in_changes_between_members_as_percent_of_their_mean_size": 51.1}, "PBEsol against r²SCAN+rVV10": {"on_each_member's_sign": {"agree": 5, "disagree": 0}, "on_each_pair's_order": {"agree": 4, "disagree": 0, "too_close_to_tell": 6}, "mean_difference": -0.05, "mean_absolute_difference_as_percent_of_the_mean_size": 9.8, "mean_absolute_difference_in_changes_between_members_as_percent_of_their_mean_size": 27.7}}}, {"quantity": "energy per atom over the bulk metal, in eV", "methods_and_checks": ["Slab DFT in our DFT code, on the lowest flat and heaped clusters that a search with learned potentials and DFT found. Each semilocal method relaxed those, and any hybrid's or VASP's values are single points. A positive binding is a gain. One that breaks or much stretches a bond of the slab counts as reacted, and is used only where no other was found, or where most clusters react. A cluster is heaped if an atom sits on top of others, or stands over 1.2 Å above one and clearly further from the slab, so an upright one counts. Any other is called flat, and can be tilted, puckered or even three-dimensional. Either may be a saddle. This method missed our own marks against measurements. In r²SCAN+rVV10, dimers' binding on metals had a median error of 47% (0.09 eV; always guessing the measured median gives 34%), too strong in 6 of 14, with the right sign in 10 of 11 changes over 0.1 eV. Lone atoms' binding, nearly all on metals, had a median error of 26% (0.53 eV; always guessing the measured median gives 15%), too strong in 21 of 26, with the right sign in 48 of 62 changes over 0.1 eV. Whether the flat cluster of six is the lower gave the observed wetting in 50 of 59 pairs, and wrongly said 'wets' in 9 and 'does not wet' in 0, while guessing that metals alone are wetted gets 50. No nitride, silica or passivated face was among these. The search can miss a form's lowest cluster, and the slab, its mesh or a sheet's cell can be too small. A search of twice the effort from another seed, on 25 random pairs whose surface mostly stays intact, ended over 0.1 eV lower for 8 of 129 structures and as much higher for 1 (by at most 1.2 eV, or 11% of that one's binding against free atoms). It found 6 forms that the first hadn't, and missed 3. With a denser mesh (and a metal one layer thicker) or a wider sheet, the binding per atom of 12 clusters of four against free atoms moved by at most 0.09 eV (2%). Heaped less flat moved by at most 0.11 eV (10% of its mean size), but for one case whose new search missed the lowest heap, by 2.0 eV."], "members": [{"member": "2 atoms", "r²SCAN+rVV10": 0.56, "RPBE": 0.23, "PBEsol": 0.47}, {"member": "3 atoms", "r²SCAN+rVV10": 0.44, "RPBE": 0.16, "PBEsol": 0.36}, {"member": "4 atoms", "r²SCAN+rVV10": 0.37, "RPBE": 0.13, "PBEsol": 0.3}, {"member": "5 atoms", "note": "Its own record lists doubts.", "r²SCAN+rVV10": 0.34, "RPBE": 0.11, "PBEsol": 0.26}, {"member": "6 atoms", "note": "Its own record lists doubts.", "r²SCAN+rVV10": 0.31, "RPBE": 0.1, "PBEsol": 0.24}], "agreement": {"margin": 0.04, "all methods": {"on_each_member's_sign": {"agree": 5, "disagree": 0}, "on_each_pair's_order": {"agree": 6, "disagree": 0, "too_close_to_tell": 4}}, "RPBE against r²SCAN+rVV10": {"on_each_member's_sign": {"agree": 5, "disagree": 0}, "on_each_pair's_order": {"agree": 6, "disagree": 0, "too_close_to_tell": 4}, "mean_difference": -0.258, "mean_absolute_difference_as_percent_of_the_mean_size": 63.9, "mean_absolute_difference_in_changes_between_members_as_percent_of_their_mean_size": 48.3}, "PBEsol against r²SCAN+rVV10": {"on_each_member's_sign": {"agree": 5, "disagree": 0}, "on_each_pair's_order": {"agree": 8, "disagree": 0, "too_close_to_tell": 2}, "mean_difference": -0.078, "mean_absolute_difference_as_percent_of_the_mean_size": 19.3, "mean_absolute_difference_in_changes_between_members_as_percent_of_their_mean_size": 8.3}}}]}